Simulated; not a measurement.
{"formula": "Ba3Sc2MoO9", "space_group": "P-3m1", "property": "phonon spectrum", "method": {"name": "harmonic phonons by finite displacements in r²SCAN", "program": "The DFT code for the forces and phonopy 4.13 for the interpolation, with our own scripts for the force constants and sums", "known_error": "In our tests of r²SCAN on insulators without moments, the highest optical frequency at Γ, without any longitudinal shift, was typically 1.3% from the measured one (91 crystals) and the entropy at 298 K 1.2% (62), with nine in ten within about 6 and 4%, but one soft polar mode was 30% too low."}, "notes": ["The force constants are from frozen waves at 4 distinct wavevectors, on a superlattice that is at least 11 Å across.", "The LO–TO splitting is from Born charges and ε∞ found by perturbation theory with r²SCAN.", "The sums over the modes are given whether or not the crystal survives to each temperature, and leave out anharmonicity and thermal expansion.", "An instability between the calculated wavevectors could be missed, as could a weak one to a uniform strain.", "The Debye temperature is that of a Debye spectrum with the same mean frequency, and can lie far from the usual one, which rests on the sound waves.", "The dispersion's lines are in the reciprocal axes of the conventional cell, and run from Γ up to the wave that doubles the primitive cell. A point with * is interpolated, which is least sure for the lowest branches, and can make a real mode imaginary. At ζ = 0 the longitudinal modes have their shift for that direction.", "The remaining notes are on the crystal's structure and ground state.", "The gap in r²SCAN is typically 20 to 30% too narrow, by our tests."], "values": {"has_imaginary_modes": false, "highest_frequency_cm-1": 791, "optical_frequencies_at_gamma_cm-1": [95, 101, 101, 102, 103, 103, 127, 127, 131, 140, 150, 150, 154, 156, 156, 218, 218, 240, 240, 244, 246, 282, 310, 310, 327, 327, 348, 367, 367, 418, 418, 420, 444, 523, 523, 529, 529, 532, 532, 542, 774, 781], "frequencies_at_zone_boundary_cm-1": {"A": [70, 70, 73, 73, 95, 98, 98, 98, 112, 112, 112, 115, 138, 138, 166, 166, 177, 190, 203, 238, 244, 244, 262, 262, 299, 299, 314, 314, 361, 365, 365, 408, 420, 420, 435, 456, 523, 523, 527, 527, 534, 534, 715, 753, 791], "M": [81, 86, 87, 88, 89, 90, 95, 103, 109, 128, 148, 166, 172, 177, 189, 189, 189, 215, 230, 244, 247, 251, 275, 277, 279, 280, 310, 334, 338, 366, 398, 399, 402, 442, 448, 462, 511, 520, 527, 531, 535, 546, 733, 740, 773], "L": [87, 89, 90, 90, 93, 94, 97, 104, 137, 143, 146, 154, 159, 171, 182, 187, 191, 208, 239, 244, 250, 262, 269, 269, 272, 290, 300, 329, 342, 355, 379, 399, 402, 430, 454, 459, 512, 527, 530, 533, 535, 559, 700, 754, 773]}, "dispersion_cm-1": {"(ζ, 0, 0)": {"ζ = 0": [0, 0, 0, 95, 101, 101, 102, 103, 103, 127, 131, 140, 150, 150, 154, 156, 156, 156, 218, 233, 240, 244, 246, 282, 294, 310, 327, 327, 348, 362, 367, 418, 418, 420, 422, 444, 523, 529, 529, 530, 532, 542, 708, 774, 781], "ζ = 1/4*": [56, 56, 91, 92, 94, 97, 98, 101, 106, 132, 139, 143, 161, 165, 168, 176, 191, 191, 228, 230, 239, 248, 262, 265, 292, 300, 307, 311, 358, 368, 382, 402, 414, 435, 444, 446, 521, 522, 529, 532, 533, 544, 717, 760, 777], "ζ = 1/2": [81, 86, 87, 88, 89, 90, 95, 103, 109, 128, 148, 166, 172, 177, 189, 189, 189, 215, 230, 244, 247, 251, 275, 277, 279, 280, 310, 334, 338, 366, 398, 399, 402, 442, 448, 462, 511, 520, 527, 531, 535, 546, 733, 740, 773]}, "(ζ, ζ, 0)": {"ζ = 0": [0, 0, 0, 95, 101, 101, 102, 103, 103, 127, 131, 140, 150, 150, 154, 156, 156, 156, 218, 233, 240, 244, 246, 282, 294, 310, 327, 327, 348, 362, 367, 418, 418, 420, 422, 444, 523, 529, 529, 530, 532, 542, 708, 774, 781], "ζ = 1/3*": [80, 86, 86, 87, 90, 90, 102, 102, 111, 157, 162, 162, 169, 169, 170, 202, 202, 205, 241, 241, 248, 255, 255, 258, 299, 299, 306, 358, 358, 378, 380, 384, 384, 451, 451, 458, 503, 522, 522, 525, 544, 544, 738, 738, 770], "ζ = 1/2": [81, 86, 87, 88, 89, 90, 95, 103, 109, 128, 148, 166, 172, 177, 189, 189, 189, 215, 230, 244, 247, 251, 275, 277, 279, 280, 310, 334, 338, 366, 398, 399, 402, 442, 448, 462, 511, 520, 527, 531, 535, 546, 733, 740, 773]}, "(0, 0, ζ)": {"ζ = 0": [0, 0, 0, 96, 101, 101, 102, 103, 103, 127, 127, 140, 150, 150, 154, 156, 156, 160, 218, 218, 240, 240, 244, 264, 310, 310, 327, 327, 348, 367, 367, 418, 418, 419, 434, 444, 523, 523, 529, 529, 532, 532, 705, 775, 781], "ζ = 1/4*": [42, 42, 72, 90, 90, 99, 108, 109, 109, 114, 120, 120, 132, 132, 161, 166, 166, 177, 229, 229, 241, 241, 255, 255, 294, 294, 331, 331, 355, 364, 364, 414, 419, 419, 432, 452, 523, 523, 527, 527, 534, 534, 709, 763, 788], "ζ = 1/2": [70, 70, 73, 73, 95, 98, 98, 98, 112, 112, 112, 115, 138, 138, 166, 166, 177, 190, 203, 238, 244, 244, 262, 262, 299, 299, 314, 314, 361, 365, 365, 408, 420, 420, 435, 456, 523, 523, 527, 527, 534, 534, 715, 753, 791]}}, "density_of_states": {"bin_width_cm-1": 40, "percent_of_modes": [0, 3, 17, 8, 10, 8, 8, 8, 4, 5, 5, 5, 2, 11, 0, 0, 0, 2, 3, 2]}, "mean_frequency_cm-1": 305, "mean_frequency_by_element_cm-1": {"Ba": 102, "Sc": 291, "Mo": 268, "O": 379}, "debye_temperature_of_the_mean_frequency_K": 584, "widest_gap_cm-1": 141, "branch_groups": [{"branches": 36, "range_cm-1": [0, 462], "kinetic_energy_percent": {"O": 52, "Ba": 25, "Sc": 16}}, {"branches": 6, "range_cm-1": [503, 559], "kinetic_energy_percent": {"O": 92}}, {"branches": 3, "range_cm-1": [700, 791], "kinetic_energy_percent": {"O": 94}}], "zero_point_energy_meV_per_atom": 56.7, "vibrational_free_energy_meV_per_atom": {"50 K": 56, "100 K": 54, "200 K": 43, "298 K": 23, "600 K": -76, "1000 K": -264}, "vibrational_entropy_J_per_K_mol_atoms": {"50 K": 1.7, "100 K": 6.4, "200 K": 15.7, "298 K": 23.2, "600 K": 38.7, "1000 K": 50.9}, "isochoric_heat_capacity_J_per_K_mol_atoms": {"50 K": 4.0, "100 K": 9.8, "200 K": 16.9, "298 K": 20.3, "600 K": 23.5, "1000 K": 24.4}, "isochoric_specific_heat_at_298_K_J_per_g_K": 0.41, "mean_on_site_force_constant_N_per_m": {"Ba": 102, "Sc": 259, "Mo": 527, "O": 167}, "rms_displacement_along_one_axis_at_298_K_Å": {"Ba": 0.079, "Sc": 0.062, "Mo": 0.054, "O": 0.089}, "rms_displacement_along_one_axis_at_0_K_Å": {"Ba": 0.036, "Sc": 0.039, "Mo": 0.03, "O": 0.06}, "rms_displacement_by_axis_at_298_K_Å": {"Ba": {"c": 0.079, "perpendicular to c": 0.079}, "Sc": {"c": 0.061, "perpendicular to c": 0.062}, "Mo": {"c": 0.053, "perpendicular to c": 0.054}, "O": {"c": 0.089, "perpendicular to c": 0.088}}}, "structure": {"cell": {"a": 5.819, "c": 7.14}, "sites": [["Ba", "1a", 0, 0, 0], ["Ba", "2d", "1/3", "2/3", 0.326], ["Sc", "2d", "1/3", "2/3", 0.8433], ["Mo", "1b", 0, 0, 0.5], ["O", "3e", 0.5, 0, 0], ["O", "6i", 0.157, 0.843, 0.6545]], "relaxed_in": "r²SCAN", "starting_structure": "a guess, made by putting other elements into another crystal's structure, and relaxing or resizing it with learned potentials"}, "ground_state": {"method": "r²SCAN", "program": "dft", "energy_above_hull_meV_per_atom": 0, "magnetic_order": "none"}, "notes_on_the_results": {"notes": ["The optical frequencies at Γ are without the shift of the longitudinal modes, which takes none above the highest.", "The zone's boundary is listed only where a wave doubles the cell. The softest mode there has 84% of its kinetic energy on Ba and 11% on Sc, and moves the atoms mostly perpendicular to c. Ba moves furthest."]}, "run_times": {"this_property": ["r²SCAN single point (15 atoms, 144 k-points): 15 s on 4 vCPUs (AMD EPYC).", "r²SCAN single point, 56 runs: from 9 s (15 atoms, 144 k-points) to 27 s (30 atoms, 72 k-points) on 16 vCPUs (AMD EPYC), summing to 18 min.", "r²SCAN DFPT permittivity and Born charges with their ground state (15 atoms, 100 k-points, further k-points of its own for the field's response): 17 s on 16 vCPUs (AMD EPYC).", "phonopy, phonon spectrum and thermal properties from given force constants (15 atoms): 5 s on 4 vCPUs (AMD EPYC).", "phonopy, phonon density of states from given force constants (15 atoms): 3 s on 4 vCPUs (AMD EPYC).", "phonopy, phonon dispersion from given force constants (15 atoms): 2 s on 4 vCPUs (AMD EPYC).", "Together these used 5.0 vCPU-hours."]}}